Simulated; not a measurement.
{"material": "Im-3m Li(110) on Pbcm CaNb₂O₄(010)", "family": "metals on semiconductors and insulators", "design": {"substrate": "CaNb2O4", "film": "Li", "fit": 1}, "method": "One abrupt interface between two stoichiometric slabs in vacuum, at 0 K, with the film strained to the substrate. Indices are on the axes of each space group's standard setting. Each crystal was relaxed beforehand in r²SCAN+rVV10 in VASP. The learned potential PET-MAD ranked its faces and endings, and with D3 chose the arrangement, and but for magnetic metals and some other magnets set the film's thinning and inner displacements and each slab's far face, which DFT holds as they are. r²SCAN+rVV10 in our DFT code (PAW, 480 eV, dipole correction) relaxed up to 6 Å on each side of the interface, and the same atoms of each slab alone, for up to three pairs of endings. The values are those of the pair with the highest work of separation less the cost of its two cuts, which is the potential's less what the bare slabs gain in DFT. Band edges are those of the unstrained bulk crystals in HSE06, plus any spin–orbit shift from r²SCAN in VASP, lined up by the atoms' potentials in each slab's middle, and followed to the interface along any field there.", "check_against_measurements": {"summary": "The barriers were compared with published measurements on 249 pairs, whatever face was measured and with a pair's two barriers related by its measured gap, and were 0.45 eV off for electrons and 0.53 for holes (root mean square), with the largest misses on wide gaps. Their differences between two substrates under one metal beat predicting none, though for electrons only narrowly without the gaps of over 5 eV, but those between two metals on one substrate didn't: they were 0.44 eV off against 0.38, though 70% of those measured at 0.2 eV or more had the right sign. The works were compared with those of 62 pairs, mostly from liquid drops on ceramics or glass and then raised by 28% (the median by which the solid metals' calculated surface energies exceed their liquids' measured surface tensions), and were 0.76 J/m² too high on average, most of all on nitrides, SiC and diamond, and their differences were worse than predicting none (1.04 against 0.54 J/m²). The dipole is unchecked. Where two metals' barriers were calculated to differ by 0.65 eV or more, the measured difference was typically a third of that, so a ranking of metals is the calculation's, and may not hold in real contacts. The 25 electron barriers that were calculated at 0.6 eV or less, with 1.5 eV or more for holes, were 0.5 eV too low on average. About a fifth of the library was added after this comparison: most of its magnets, ordered alloys and semimetals, every crystal of over 24 atoms, and those with Pr, Nd or a noble gas. Eleven electron barriers with those metals, seven of them Cr's, were then 0.77 eV off, or 0.43 without Cr on BN, which was 2.2 eV too low. Three more were stopped unfinished.", "properties": {"electron barrier": {"bar": "missed, with an error in a change of substrate of 0.63 eV, against a bar of 0.40 and 1.31 for predicting no change", "least_change_taken_as_resolved": "0.65 eV"}, "hole barrier": {"bar": "missed, with an error in a change of substrate of 0.80 eV, against a bar of 0.40 and 1.71 for predicting no change", "least_change_taken_as_resolved": "0.8 eV"}}, "failed": {"a barrier's change between two metals on one substrate": "an error of 0.44 eV, against a bar of 0.40 and 0.38 for predicting no change", "work of separation": "an error in a change of 1.04 J/m², against a bar of 0.45 and 0.54 for predicting no change"}}, "known_limit": "Against measurements of liquid metals on crystals with a gap, this method's works of separation did worse than predicting no change. They are those of ideal, clean faces, and can be many times the measured ones, above all on diamond, SiC and nitrides.", "warnings": ["Only those faces of CaNb₂O₄ that have small cells were tried, so it may have one of lower energy.", "Nothing tests how far the two crystals would react in time, or whether this interface could be grown. Other faces, endings or oxygen contents can give very different values."], "caution": "Some of these results are doubtful; see the notes after them.", "substrate": {"formula": "CaNb2O4", "space_group": "Pbcm", "lattice_lengths_A": [5.048, 11.88, 5.831], "face": "(010)", "cells_in_the_ending": 1, "outer_planes_before_relaxing": "Ca, O₄ at 1.6 Å, Nb₄ at 2.9 Å (the cut goes through a plane of Ca₂, and leaves it partly filled, with Ca)", "on_the_relaxed_bare_face": "each element's outermost atom lies at a depth of 0.0 Å for Ca, 1.4 Å for O and 2.7 Å for Nb", "hse06_gap_eV": 2.09, "r2scan_rvv10_gap_without_spin_orbit_coupling_eV": 1.5, "spin_orbit_coupling_included": true, "bare_ionisation_energy_eV": 2.35, "bare_electron_affinity_eV": 0.26}, "film": {"formula": "Li", "space_group": "Im-3m", "lattice_lengths_A": [3.474, 3.474, 3.474], "face": "(110)", "cells_in_the_ending": 1, "outer_planes_before_relaxing": "Li, Li at 2.5 Å", "note": "The lattice lengths are the unstrained crystal's, and the bare levels the strained film's.", "bare_work_function_eV": 3.22}, "fit": "10 cells of Li(110) on 3 of CaNb₂O₄(010), with [3-31] along [10-1], in 88.3 Å² and 218 atoms; the film is strained by +2.8% and +0.7% in the plane and −1.4% along its normal", "values": {"electron_barrier_eV": 1.82, "hole_barrier_eV": 0.27, "work_of_separation_J_per_m2": 1.21, "shortest_distance_across_A": 1.84, "interface_dipole_eV": 1.13}, "standard_errors": {}, "definitions": {"electron_barrier_eV": "The substrate's conduction edge less the Fermi level.", "hole_barrier_eV": "The Fermi level less the substrate's valence edge.", "work_of_separation_J_per_m2": "The energy to part the interface into two relaxed slabs, with the film still strained.", "shortest_distance_across_A": "The shortest distance between an atom of the substrate and one of the film.", "interface_dipole_eV": "How far joining raises the film's levels against the substrate's, from where a common vacuum level puts them."}, "search": ["the learned potential PET-MAD, with D3's dispersion, relaxed 32 placings of 2 pairs of endings, and has a work of separation of 1.26 J/m² for this one", "CaNb₂O₄ ends, before relaxing and in one cell of its face, in Ca, O₄ at 1.6 Å, Nb₄ at 2.9 Å (the cut goes through a plane of Ca₂, and leaves it partly filled, with Ca)"], "other_endings": [], "bonding": "shortest distance across 1.84 Å (Li–O, the film's atom first); contacts within 1.17 times their covalent radii and 0.7 Å of both atoms' shortest: Li–O 10.2 per nm² at 1.84–2.17 Å, Li–Ca 7.9 per nm² at 3.34–3.54 Å", "structure": {"cell_A": [[5.048, 5.831, 0.0], [-10.097, 5.831, 0.0], [0.0, 0.0, 48.0]], "symbols": "Ca O O O O Nb Nb Nb Nb O O O O Ca Ca O O O O Nb Nb Nb Nb O O O O Ca Ca O O O O Nb Nb Nb Nb O O O O Ca Ca O O O O Nb Nb Nb Nb O O O O Ca Ca O O O O Nb Nb Nb Nb O O O O Ca Ca O O O O Nb Nb Nb Nb O O O O Ca Ca O O O O Nb Nb Nb Nb O O O O Ca Ca O O O O Nb Nb Nb Nb O O O O Ca Ca O O O O Nb Nb Nb Nb O O O O Ca Ca O O O O Nb Nb Nb Nb O O O O Ca Ca O O O O Nb Nb Nb Nb O O O O Ca Ca O O O O Nb Nb Nb Nb O O O O Ca Li Li Li Li Li Li Li Li Li Li Li Li Li Li Li Li Li Li Li Li Li Li Li Li Li Li Li Li Li Li Li Li Li Li Li Li Li Li Li Li Li Li Li Li Li Li Li Li Li Li", "substrate_atoms": 168, "positions_from_the_learned_potential_A": [[-4.16, 10.2, 6.73], [-5.0, 8.73, 8.09], [-5.0, 5.84, 8.09], [-7.52, 4.37, 8.07], [-2.5, 7.28, 8.16], [-5.86, 4.37, 9.37], [-3.31, 5.84, 9.41], [-3.31, 8.73, 9.41], [-0.82, 7.29, 9.38], [-7.52, 4.37, 10.68], [-2.46, 7.29, 10.7], [-5.02, 8.75, 10.72], [-10.07, 5.82, 10.72], [-4.08, 7.29, 12.31], [-6.01, 4.37, 12.39], [-0.04, 8.72, 13.99], [-0.04, 5.86, 13.99], [-2.56, 10.2, 14.01], [-2.59, 7.29, 14.05], [-4.24, 10.2, 15.28], [-1.74, 5.83, 15.32], [-1.74, 8.75, 15.32], [-4.24, 7.29, 15.37], [-2.59, 10.2, 16.59], [-2.56, 7.29, 16.63], [-5.09, 2.94, 16.65], [-5.09, 5.8, 16.65], [-0.97, 7.29, 18.25], [-4.08, 10.2, 18.33], [-5.01, 8.72, 19.93], [-5.01, 5.86, 19.93], [-7.54, 4.37, 19.95], [-2.46, 7.29, 19.99], [-5.85, 4.37, 21.22], [-3.31, 5.83, 21.26], [-3.31, 8.75, 21.26], [-0.8, 7.29, 21.31], [-7.51, 4.37, 22.53], [-2.49, 7.29, 22.57], [-5.01, 8.77, 22.59], [-5.01, 11.63, 22.59], [-4.08, 7.29, 24.19], [-6.01, 4.37, 24.27], [-0.04, 8.73, 25.86], [-0.02, 5.85, 25.84], [-2.57, 10.2, 25.91], [-2.57, 7.29, 25.92], [-4.24, 10.2, 27.19], [-1.72, 5.82, 27.17], [-1.74, 8.75, 27.2], [-4.24, 7.29, 27.22], [-2.57, 10.21, 28.48], [-2.55, 7.24, 28.54], [-0.03, 8.76, 28.47], [-5.07, 5.84, 28.53], [-0.79, 7.38, 30.03], [0.89, 4.37, 6.73], [0.05, 2.9, 8.09], [-10.05, 5.84, 8.09], [2.58, 4.37, 8.07], [-7.55, 7.28, 8.16], [-5.86, 10.2, 9.37], [-8.36, 5.84, 9.41], [1.74, 2.9, 9.41], [-5.87, 7.29, 9.38], [2.57, 4.37, 10.68], [-7.51, 7.29, 10.7], [0.02, 2.92, 10.72], [0.02, 5.82, 10.72], [0.97, 1.46, 12.31], [-6.01, 10.2, 12.39], [-5.09, 8.72, 13.99], [-5.09, 5.86, 13.99], [2.49, 4.37, 14.01], [-7.64, 7.29, 14.05], [0.8, 4.37, 15.28], [-6.79, 5.83, 15.32], [-6.79, 8.75, 15.32], [0.8, 1.46, 15.37], [2.46, 4.37, 16.59], [-7.61, 7.29, 16.63], [-5.09, 8.77, 16.65], [5.01, 5.8, 16.65], [-6.01, 7.29, 18.25], [0.97, 4.37, 18.33], [0.04, 2.89, 19.93], [-10.06, 5.86, 19.93], [2.56, 4.37, 19.95], [-7.51, 7.29, 19.99], [-5.85, 10.2, 21.22], [-8.36, 5.83, 21.26], [1.74, 2.92, 21.26], [-5.85, 7.29, 21.31], [2.59, 4.37, 22.53], [-7.54, 7.29, 22.57], [0.04, 2.94, 22.59], [0.04, 5.8, 22.59], [0.97, 1.46, 24.19], [-6.01, 10.2, 24.27], [-5.08, 8.73, 25.86], [-5.07, 5.85, 25.87], [2.49, 4.37, 25.89], [-7.62, 7.28, 25.92], [0.82, 4.37, 27.15], [-6.77, 5.82, 27.2], [-6.78, 8.74, 27.19], [0.81, 1.46, 27.22], [2.47, 4.37, 28.46], [-7.61, 7.25, 28.54], [-5.1, 8.75, 28.49], [5.0, 5.85, 28.53], [-5.93, 7.39, 30.1], [-4.16, 4.37, 6.73], [-5.0, 2.9, 8.09], [0.05, 5.84, 8.09], [-2.47, 4.37, 8.07], [-2.5, 1.45, 8.16], [-0.81, 4.37, 9.37], [1.74, 5.84, 9.41], [-3.31, 2.9, 9.41], [-0.82, 1.46, 9.38], [-2.48, 4.37, 10.68], [-2.46, 1.46, 10.7], [-5.02, 2.92, 10.72], [-5.03, 5.82, 10.72], [0.97, 7.29, 12.31], [-0.97, 4.37, 12.39], [-0.04, 2.89, 13.99], [-0.04, 0.03, 13.99], [-2.56, 4.37, 14.01], [2.46, 7.29, 14.05], [-4.24, 4.37, 15.28], [3.31, 5.83, 15.32], [-1.74, 2.92, 15.32], [0.8, 7.29, 15.37], [-2.59, 4.37, 16.59], [2.49, 7.29, 16.63], [-0.04, 2.94, 16.65], [-0.04, 5.8, 16.65], [-0.97, 1.46, 18.25], [-4.08, 4.37, 18.33], [0.04, 8.72, 19.93], [0.04, 5.86, 19.93], [-2.49, 4.37, 19.95], [-2.46, 1.46, 19.99], [-0.8, 4.37, 21.22], [1.74, 5.83, 21.26], [-3.31, 2.92, 21.26], [-0.8, 1.46, 21.31], [-2.46, 4.37, 22.53], [-2.49, 1.46, 22.57], [-5.01, 2.94, 22.59], [-5.01, 5.8, 22.59], [0.97, 7.29, 24.19], [-0.97, 4.37, 24.27], [-0.03, 2.89, 25.84], [5.02, 5.84, 25.87], [-2.57, 4.38, 25.88], [2.48, 7.28, 25.9], [-4.23, 4.37, 27.18], [3.32, 5.83, 27.19], [-1.73, 2.92, 27.17], [0.81, 7.29, 27.21], [-2.55, 4.37, 28.44], [2.48, 7.29, 28.48], [-0.03, 2.95, 28.5], [-0.02, 5.81, 28.51], [-1.01, 1.59, 30.03], [-4.55, 4.25, 41.27], [-5.57, 5.7, 38.93], [-4.55, 4.24, 36.54], [-5.8, 5.9, 33.86], [-3.38, 5.62, 29.51], [-3.54, 7.16, 41.27], [-4.56, 8.61, 38.93], [-3.54, 7.16, 36.54], [-4.53, 8.64, 34.16], [-3.32, 7.05, 32.25], [-2.53, 10.08, 41.27], [-8.59, 5.7, 38.93], [-2.54, 10.07, 36.54], [-8.7, 5.55, 34.33], [-2.58, 10.07, 31.84], [-6.57, 7.16, 41.27], [-7.58, 8.61, 38.93], [-6.57, 7.16, 36.54], [2.62, 3.07, 34.05], [-5.62, 10.4, 31.97], [-5.56, 10.08, 41.27], [3.52, 5.7, 38.93], [-5.56, 10.07, 36.54], [3.53, 5.82, 34.3], [-8.53, 5.66, 29.51], [0.5, 1.33, 41.27], [-0.52, 2.78, 38.93], [0.49, 1.32, 36.54], [-0.53, 2.62, 34.03], [-8.68, 7.23, 32.23], [1.51, 4.25, 41.27], [0.49, 5.7, 38.93], [1.5, 4.24, 36.54], [0.31, 5.52, 34.17], [1.18, 4.5, 29.84], [2.52, 7.16, 41.27], [-3.55, 2.78, 38.93], [2.51, 7.16, 36.54], [-3.39, 2.84, 34.34], [1.76, 6.78, 32.32], [-1.52, 4.25, 41.27], [-2.54, 5.7, 38.93], [-1.53, 4.24, 36.54], [-2.7, 5.62, 34.43], [-1.43, 4.51, 32.01], [-0.51, 7.16, 41.27], [-1.53, 8.61, 38.93], [-0.52, 7.16, 36.54], [-1.28, 8.45, 33.95], [-4.39, 4.12, 31.96]], "relaxed_positions_A": [[-4.16, 10.2, 6.73], [-5.0, 8.73, 8.09], [-5.0, 5.84, 8.09], [-7.52, 4.37, 8.07], [-2.5, 7.28, 8.16], [-5.86, 4.37, 9.37], [-3.31, 5.84, 9.41], [-3.31, 8.73, 9.41], [-0.82, 7.29, 9.38], [-7.52, 4.37, 10.68], [-2.46, 7.29, 10.7], [-5.02, 8.75, 10.72], [-10.07, 5.82, 10.72], [-4.08, 7.29, 12.31], [-6.01, 4.37, 12.39], [-0.04, 8.72, 13.99], [-0.04, 5.86, 13.99], [-2.56, 10.2, 14.01], [-2.59, 7.29, 14.05], [-4.24, 10.2, 15.28], [-1.74, 5.83, 15.32], [-1.74, 8.75, 15.32], [-4.24, 7.29, 15.37], [-2.59, 10.2, 16.59], [-2.56, 7.29, 16.63], [-5.09, 2.94, 16.65], [-5.09, 5.8, 16.65], [-0.97, 7.29, 18.25], [-4.08, 10.2, 18.33], [-5.01, 8.72, 19.93], [-5.01, 5.86, 19.93], [-7.54, 4.37, 19.95], [-2.46, 7.29, 19.99], [-5.85, 4.37, 21.22], [-3.31, 5.83, 21.26], [-3.31, 8.75, 21.26], [-0.8, 7.29, 21.31], [-7.51, 4.37, 22.53], [-2.49, 7.29, 22.57], [-5.01, 8.77, 22.59], [-5.01, 11.63, 22.59], [-4.08, 7.29, 24.19], [-6.01, 4.37, 24.27], [-0.04, 8.73, 25.86], [-0.03, 5.86, 25.84], [-2.57, 10.21, 25.91], [-2.59, 7.3, 25.93], [-4.25, 10.2, 27.2], [-1.72, 5.83, 27.17], [-1.74, 8.75, 27.21], [-4.24, 7.3, 27.23], [-2.58, 10.22, 28.48], [-2.54, 7.24, 28.55], [-0.04, 8.75, 28.47], [-5.06, 5.85, 28.54], [-0.8, 7.38, 30.03], [0.89, 4.37, 6.73], [0.05, 2.9, 8.09], [-10.05, 5.84, 8.09], [2.58, 4.37, 8.07], [-7.55, 7.28, 8.16], [-5.86, 10.2, 9.37], [-8.36, 5.84, 9.41], [1.74, 2.9, 9.41], [-5.87, 7.29, 9.38], [2.57, 4.37, 10.68], [-7.51, 7.29, 10.7], [0.02, 2.92, 10.72], [0.02, 5.82, 10.72], [0.97, 1.46, 12.31], [-6.01, 10.2, 12.39], [-5.09, 8.72, 13.99], [-5.09, 5.86, 13.99], [2.49, 4.37, 14.01], [-7.64, 7.29, 14.05], [0.8, 4.37, 15.28], [-6.79, 5.83, 15.32], [-6.79, 8.75, 15.32], [0.8, 1.46, 15.37], [2.46, 4.37, 16.59], [-7.61, 7.29, 16.63], [-5.09, 8.77, 16.65], [5.01, 5.8, 16.65], [-6.01, 7.29, 18.25], [0.97, 4.37, 18.33], [0.04, 2.89, 19.93], [-10.06, 5.86, 19.93], [2.56, 4.37, 19.95], [-7.51, 7.29, 19.99], [-5.85, 10.2, 21.22], [-8.36, 5.83, 21.26], [1.74, 2.92, 21.26], [-5.85, 7.29, 21.31], [2.59, 4.37, 22.53], [-7.54, 7.29, 22.57], [0.04, 2.94, 22.59], [0.04, 5.8, 22.59], [0.97, 1.46, 24.19], [-6.01, 10.2, 24.27], [-5.09, 8.73, 25.87], [-5.08, 5.85, 25.87], [2.5, 4.37, 25.89], [-7.64, 7.29, 25.94], [0.81, 4.38, 27.14], [-6.77, 5.83, 27.2], [-6.79, 8.75, 27.2], [0.8, 1.47, 27.23], [2.44, 4.38, 28.46], [-7.61, 7.25, 28.56], [-5.11, 8.75, 28.49], [5.0, 5.86, 28.55], [-5.91, 7.39, 30.07], [-4.16, 4.37, 6.73], [-5.0, 2.9, 8.09], [0.05, 5.84, 8.09], [-2.47, 4.37, 8.07], [-2.5, 1.45, 8.16], [-0.81, 4.37, 9.37], [1.74, 5.84, 9.41], [-3.31, 2.9, 9.41], [-0.82, 1.46, 9.38], [-2.48, 4.37, 10.68], [-2.46, 1.46, 10.7], [-5.02, 2.92, 10.72], [-5.03, 5.82, 10.72], [0.97, 7.29, 12.31], [-0.97, 4.37, 12.39], [-0.04, 2.89, 13.99], [-0.04, 0.03, 13.99], [-2.56, 4.37, 14.01], [2.46, 7.29, 14.05], [-4.24, 4.37, 15.28], [3.31, 5.83, 15.32], [-1.74, 2.92, 15.32], [0.8, 7.29, 15.37], [-2.59, 4.37, 16.59], [2.49, 7.29, 16.63], [-0.04, 2.94, 16.65], [-0.04, 5.8, 16.65], [-0.97, 1.46, 18.25], [-4.08, 4.37, 18.33], [0.04, 8.72, 19.93], [0.04, 5.86, 19.93], [-2.49, 4.37, 19.95], [-2.46, 1.46, 19.99], [-0.8, 4.37, 21.22], [1.74, 5.83, 21.26], [-3.31, 2.92, 21.26], [-0.8, 1.46, 21.31], [-2.46, 4.37, 22.53], [-2.49, 1.46, 22.57], [-5.01, 2.94, 22.59], [-5.01, 5.8, 22.59], [0.97, 7.29, 24.19], [-0.97, 4.37, 24.27], [-0.03, 2.89, 25.85], [5.02, 5.85, 25.88], [-2.57, 4.38, 25.88], [2.47, 7.29, 25.92], [-4.24, 4.37, 27.18], [3.31, 5.83, 27.2], [-1.74, 2.93, 27.18], [0.81, 7.29, 27.21], [-2.57, 4.38, 28.44], [2.48, 7.3, 28.49], [-0.04, 2.96, 28.51], [-0.02, 5.81, 28.51], [-1.02, 1.59, 30.03], [-4.58, 4.22, 41.37], [-5.6, 5.68, 39.03], [-4.59, 4.22, 36.63], [-5.8, 5.93, 33.92], [-3.39, 5.6, 29.55], [-3.57, 7.14, 41.37], [-4.59, 8.59, 39.03], [-3.58, 7.13, 36.63], [-4.51, 8.66, 34.3], [-3.32, 7.08, 32.33], [-2.56, 10.06, 41.37], [-8.62, 5.68, 39.03], [-2.57, 10.05, 36.63], [-8.72, 5.58, 34.38], [-2.58, 10.1, 31.97], [-6.6, 7.14, 41.37], [-7.62, 8.59, 39.03], [-6.6, 7.13, 36.63], [2.62, 3.07, 34.21], [-5.64, 10.38, 32.05], [-5.59, 10.06, 41.37], [3.49, 5.68, 39.03], [-5.59, 10.05, 36.63], [3.52, 5.83, 34.41], [-8.52, 5.64, 29.55], [0.47, 1.31, 41.37], [-0.55, 2.76, 39.03], [0.46, 1.3, 36.63], [-0.51, 2.64, 34.1], [-8.65, 7.32, 32.27], [1.48, 4.22, 41.37], [0.46, 5.68, 39.03], [1.47, 4.22, 36.63], [0.3, 5.55, 34.43], [1.04, 4.36, 29.74], [2.48, 7.14, 41.37], [-3.58, 2.76, 39.03], [2.48, 7.13, 36.63], [-3.38, 2.76, 34.36], [1.68, 6.58, 32.36], [-1.55, 4.22, 41.37], [-2.57, 5.68, 39.03], [-1.56, 4.22, 36.63], [-2.72, 5.58, 34.5], [-1.36, 4.56, 32.14], [-0.54, 7.14, 41.37], [-1.56, 8.59, 39.03], [-0.55, 7.13, 36.63], [-1.28, 8.4, 34.05], [-4.34, 4.12, 32.04]], "largest_force_eV_per_A": 0.059}, "notes_on_the_results": {"warnings": ["Alone, the slab of CaNb₂O₄ has states deep in its gap, as a face that isn't fully reconstructed does. Its bare levels, the dipole and the work may therefore be far from a real surface's, and so may the line-up where the crystals hardly bond.", "The joined cell has rearranged, moving an atom of Li in Li by 3.4 Å, and another search could end elsewhere.", "The crystals have begun to react or mix, and the values include that. These atoms have lost at least half of their shortest bonds to their own crystal, and are bonded to the other: 3 Li of Li (from Li to O)."]}, "run_times": ["structure search with the learned potential PET-MAD and D3 (218 atoms): 429 s on 16 vCPUs (AMD EPYC).", "r²SCAN+rVV10 potentials and edges of a bulk crystal in our DFT code (28 atoms): 12 s on 16 vCPUs (Intel Xeon).", "HSE06 band edges of a bulk crystal in our DFT code (28 atoms): 9 s on 60 vCPUs (AMD EPYC).", "r²SCAN+rVV10 relaxation of a slab in our DFT code, 2 runs (168 to 218 atoms): 1,188 to 4,082 s each on 16 vCPUs (AMD EPYC).", "r²SCAN+rVV10 single point of a slab in our DFT code (218 atoms): 2,041 s on 60 vCPUs (Intel Xeon).", "r²SCAN+rVV10 single point of a slab in our DFT code (168 atoms): 2,186 s on 16 vCPUs (AMD EPYC).", "r²SCAN+rVV10 relaxation of a slab in our DFT code (50 atoms): 23 s on 16 vCPUs (AMD EPYC).", "r²SCAN+rVV10 single point of a slab in our DFT code (50 atoms): 20 s on 16 vCPUs (AMD EPYC)."]}